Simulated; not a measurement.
{"series": "Local modes of B_Al–Y_Al in wurtzite AlN, by charge", "what_changes": "the charge", "about": "These values are gathered from the members' own records, and the series may have further members that aren't given here. A pair of members is compared in the methods that have both. The methods disagree on it if two put it in opposite orders, each by more than any stated margin, and it's otherwise too close to tell if one is within that margin. Signs are counted likewise. A percentage is null where the mean size is within the margin. Agreement between methods doesn't show that they're right.", "quantities": [{"quantity": "the harmonic wavenumber of the highest local vibrational mode of the defect's light atoms and their neighbours, in cm⁻¹", "methods_and_checks": ["Plane-wave PAW DFT in VASP, by finite displacements, in cells of 64 to 224 sites. Each method relaxes the defect itself, on one fixed lattice. A mode counts as local only outside the host's phonon bands, so a defect with none may still vibrate faster than one whose mode lies in a gap between them. Another method's value is for the mode that is highest in r²SCAN, though it may not be that method's own highest. It's r²SCAN's value times their ratio, which may be from a smaller cell or fewer k-points. A small v is a vacancy. For modes of heavier atoms, r²SCAN passed a check against 45 measured lines in semiconductors, with none in an oxide. It found no mode for one. Its harmonic values of the rest were 2.0% off on average and 9% at worst, and its changes between defects in one host were 8% off, with the right sign in 269 of the 270 that were over 3%. HSE06 was about 2% off, and PBEsol and RPBE 3 to 4% too low."], "members": [{"member": "-1", "note": "In r²SCAN it lies 7% above the host's phonon bands. The light atom with the largest share is B (58%), which is nearest to N at 1.52 Å and N at 1.60 Å.", "r²SCAN": 959.0, "HSE06": 986.0, "PBEsol": 990.0, "RPBE": 979.0}, {"member": "0", "note": "In r²SCAN it lies 18% above the host's phonon bands. The light atom with the largest share is B (61%), which is nearest to N at 1.47 Å and N at 1.55 Å.", "r²SCAN": 1061.0, "HSE06": 1083.0, "PBEsol": 1051.0, "RPBE": 1049.0}, {"member": "+1", "note": "In r²SCAN it lies 22% above the host's phonon bands. The light atom with the largest share is B (61%), which is nearest to N at 1.46 Å and N at 1.53 Å.", "r²SCAN": 1095.0, "HSE06": 1120.0, "PBEsol": 1091.0, "RPBE": 1093.0}], "agreement": {"margin": 10.0, "all methods": {"on_each_member's_sign": {"agree": 3, "disagree": 0}, "on_each_pair's_order": {"agree": 3, "disagree": 0}}, "HSE06 against r²SCAN": {"on_each_member's_sign": {"agree": 3, "disagree": 0}, "on_each_pair's_order": {"agree": 3, "disagree": 0}, "mean_difference": 24.7, "mean_absolute_difference_as_percent_of_the_mean_size": 2.4, "mean_absolute_difference_in_changes_between_members_as_percent_of_their_mean_size": 3.7}, "PBEsol against r²SCAN": {"on_each_member's_sign": {"agree": 3, "disagree": 0}, "on_each_pair's_order": {"agree": 3, "disagree": 0}, "mean_difference": 5.67, "mean_absolute_difference_as_percent_of_the_mean_size": 1.4, "mean_absolute_difference_in_changes_between_members_as_percent_of_their_mean_size": 30.1}, "RPBE against r²SCAN": {"on_each_member's_sign": {"agree": 3, "disagree": 0}, "on_each_pair's_order": {"agree": 3, "disagree": 0}, "mean_difference": 2.0, "mean_absolute_difference_as_percent_of_the_mean_size": 1.1, "mean_absolute_difference_in_changes_between_members_as_percent_of_their_mean_size": 23.5}}}]}